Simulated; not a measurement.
{"formula": "Ra2ZnReO6", "space_group": "Fm-3m", "property": "magnetic ground state among collinear orders", "method": {"name": "r²SCAN", "program": "dft", "known_error": "On oxides and halides that come out as metals without a U in our tests, it told rightly whether a magnet has a net moment or is an antiferromagnet in 25 of 44, and gave moments to 32 of 38 that have no magnetic order."}, "notes": ["The moments are spins alone, and a site's is that within a sphere whose radius is about 0.4 of its atom's shortest bond. That holds only a third to three quarters of a 4d or 5d ion's spin.", "The values with spin–orbit coupling rest on a further run, with no atom moved and the spins started along c. All the others leave it out.", "The polarisation is averaged over about 0.1 eV.", "Nearly all the compounds of Ra from which the hull is built are copies of like elements' compounds, so a missing competing phase is likelier than usual.", "Without a U, r²SCAN can turn an insulating oxide or halide with moments into a metal.", "The magnetic orders were compared without spin–orbit coupling, which is strong on Re, and can change which is lowest.", "r²SCAN can give a metal moments that are too large, or that the real one lacks, and can choose the wrong order."], "caution": "Some of these results are doubtful; see the notes after them.", "structure": {"cell": {"a": 8.221}, "sites": [["Ra", "8c", 0.25, 0.25, 0.25], ["Zn", "4a", 0, 0, 0], ["Re", "4b", 0.5, 0.5, 0.5], ["O", "24e", 0.2645, 0, 0]], "relaxed_in": "r²SCAN", "starting_structure": "a guess, made by putting other elements into another crystal's structure, with its cell estimated from like compounds, by learned potentials and a fit to DFT's volumes"}, "values": {"magnetic_order": "ferromagnetic", "kind_of_order_is_decided_in_this_method": true, "net_moment_μB_per_formula_unit": 1.0, "magnetisation_T": 0.084, "site_moments_μB": {"Re": 0.48}, "spin_polarisation_at_fermi_level_percent": 100, "whole_band_gap_of_the_insulating_spin_eV": 2.9, "with_spin_orbit": {"sizes_of_spin_moments_μB": {"Re": 0.45}, "net_spin_moment_μB_per_formula_unit": 0.96}, "without_it_on_the_same_k_points": {"sizes_of_spin_moments_μB": {"Re": 0.48}, "net_spin_moment_μB_per_formula_unit": 1.0}, "list_of_orders": [{"order": "parallel spins", "energy_meV_per_magnetic_atom": 0}, {"order": "spins opposed in 1/4 of the Re–Re pairs at 5.81 Å", "energy_meV_per_magnetic_atom": 7.0}, {"order": "spins opposed in half of the Re–Re pairs at 5.81 Å", "energy_meV_per_magnetic_atom": 21}, {"order": "spins opposed in 2/3 of the Re–Re pairs at 5.81 Å", "energy_meV_per_magnetic_atom": 58}]}, "ground_state": {"method": "r²SCAN", "program": "dft", "energy_above_hull_meV_per_atom": 23}, "notes_on_the_results": {"notes": ["By their coarse meshes of k-points, the list's energies can be several meV off.", "This is the lowest state found from nine collinear starts. The list's distances and energies, per Re, are from rougher runs with fewer k-points, on the structure relaxed from parallel spins. With the two compared states relaxed and with the full k-points, the best other state of short period (spins opposed in half of the pairs at 5.81 Å) lies 19.9 meV per Re higher. An order that turns over less often, as with two layers up and two down, or unevenly, as with one spin in four, lies closer to parallel spins, at +10.8 meV per Re with the full k-points, but isn't counted as the best other state. The list leaves out the state without moments, which lies at +109.", "The Re ions lie on a symmetry axis and, by a rough count from the net moment, may have their d level partly filled. Uniform strains that split it led to no clearly lower state, but no run started from a Jahn–Teller distortion that alternates from ion to ion. So r²SCAN could have missed a gap that needs such a distortion, or an order of the orbitals or charges.", "It is a half-metal, with its gap in the minority spin."]}}